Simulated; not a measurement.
{"material": "P6₃/mmc Hf(0001) on R-3c LaAlO₃(0001)", "family": "metals on semiconductors and insulators", "design": {"substrate": "LaAlO3", "film": "Hf", "fit": 1}, "method": "One abrupt interface between two stoichiometric slabs in vacuum, at 0 K, with the film strained to the substrate. Indices are on the axes of each space group's standard setting. Each crystal was relaxed beforehand in r²SCAN+rVV10 in VASP. The learned potential PET-MAD ranked its faces and endings, and with D3 chose the arrangement, and but for magnetic metals and some other magnets set the film's thinning and inner displacements and each slab's far face, which DFT holds as they are. r²SCAN+rVV10 in our DFT code (PAW, 480 eV, dipole correction) relaxed up to 6 Å on each side of the interface, and the same atoms of each slab alone, for up to three pairs of endings. The values are those of the pair with the highest work of separation less the cost of its two cuts, which is the potential's less what the bare slabs gain in DFT. Band edges are those of the unstrained bulk crystals in HSE06, plus any spin–orbit shift from r²SCAN in VASP, lined up by the atoms' potentials in each slab's middle, and followed to the interface along any field there.", "check_against_measurements": {"summary": "The barriers were compared with published measurements on 249 pairs, whatever face was measured and with a pair's two barriers related by its measured gap, and were 0.45 eV off for electrons and 0.53 for holes (root mean square), with the largest misses on wide gaps. Their differences between two substrates under one metal beat predicting none, though for electrons only narrowly without the gaps of over 5 eV, but those between two metals on one substrate didn't: they were 0.44 eV off against 0.38, though 70% of those measured at 0.2 eV or more had the right sign. The works were compared with those of 62 pairs, mostly from liquid drops on ceramics or glass and then raised by 28% (the median by which the solid metals' calculated surface energies exceed their liquids' measured surface tensions), and were 0.76 J/m² too high on average, most of all on nitrides, SiC and diamond, and their differences were worse than predicting none (1.04 against 0.54 J/m²). The dipole is unchecked. Where two metals' barriers were calculated to differ by 0.65 eV or more, the measured difference was typically a third of that, so a ranking of metals is the calculation's, and may not hold in real contacts. The 25 electron barriers that were calculated at 0.6 eV or less, with 1.5 eV or more for holes, were 0.5 eV too low on average. About a fifth of the library was added after this comparison: most of its magnets, ordered alloys and semimetals, every crystal of over 24 atoms, and those with Pr, Nd or a noble gas. Eleven electron barriers with those metals, seven of them Cr's, were then 0.77 eV off, or 0.43 without Cr on BN, which was 2.2 eV too low. Three more were stopped unfinished.", "properties": {"electron barrier": {"bar": "missed, with an error in a change of substrate of 0.63 eV, against a bar of 0.40 and 1.31 for predicting no change", "least_change_taken_as_resolved": "0.65 eV"}, "hole barrier": {"bar": "missed, with an error in a change of substrate of 0.80 eV, against a bar of 0.40 and 1.71 for predicting no change", "least_change_taken_as_resolved": "0.8 eV"}}, "failed": {"a barrier's change between two metals on one substrate": "an error of 0.44 eV, against a bar of 0.40 and 0.38 for predicting no change", "work of separation": "an error in a change of 1.04 J/m², against a bar of 0.45 and 0.54 for predicting no change"}}, "known_limit": "Against measurements of liquid metals on crystals with a gap, this method's works of separation did worse than predicting no change. They are those of ideal, clean faces, and can be many times the measured ones, above all on diamond, SiC and nitrides.", "warnings": ["Nothing tests how far the two crystals would react in time, or whether this interface could be grown. Other faces, endings or oxygen contents can give very different values."], "caution": "Some of these results are doubtful; see the notes after them.", "substrate": {"formula": "LaAlO3", "space_group": "R-3c", "lattice_lengths_A": [5.35, 5.35, 13.066], "face": "(0001)", "cells_in_the_ending": 2, "outer_planes_before_relaxing": "LaO₃, Al₂ at 1.1 Å, La₂O₆ at 2.2 Å", "on_the_relaxed_bare_face": "each element's outermost atom lies at a depth of 0.0 Å for O, 0.2 Å for La and 1.4 Å for Al", "hse06_gap_eV": 5.24, "r2scan_rvv10_gap_without_spin_orbit_coupling_eV": 4.34, "spin_orbit_coupling_included": true, "bare_ionisation_energy_eV": 7.07, "bare_electron_affinity_eV": 1.82}, "film": {"formula": "Hf", "space_group": "P6_3/mmc", "lattice_lengths_A": [3.183, 3.183, 5.022], "face": "(0001)", "cells_in_the_ending": 1, "outer_planes_before_relaxing": "Hf, Hf at 2.5 Å", "note": "The lattice lengths are the unstrained crystal's, and the bare levels the strained film's.", "bare_work_function_eV": 4.73}, "fit": "6 cells of Hf(0001) on 2 of LaAlO₃(0001), with [1-100] along [2-1-10], in 49.6 Å² and 120 atoms; the film is strained by −3.0% and −3.0% in the plane and +1.1% along its normal", "values": {"electron_barrier_eV": 1.2, "hole_barrier_eV": 4.05, "work_of_separation_J_per_m2": 2.23, "shortest_distance_across_A": 2.15, "interface_dipole_eV": 1.71}, "standard_errors": {}, "definitions": {"electron_barrier_eV": "The substrate's conduction edge less the Fermi level.", "hole_barrier_eV": "The Fermi level less the substrate's valence edge.", "work_of_separation_J_per_m2": "The energy to part the interface into two relaxed slabs, with the film still strained.", "shortest_distance_across_A": "The shortest distance between an atom of the substrate and one of the film.", "interface_dipole_eV": "How far joining raises the film's levels against the substrate's, from where a common vacuum level puts them."}, "search": ["the learned potential PET-MAD, with D3's dispersion, relaxed 32 placings, and has a work of separation of 2.21 J/m² for this one", "LaAlO₃(0001) is made neutral by a partly filled outer plane, and ends, before relaxing and in 2 cells of its face, in LaO₃, Al₂ at 1.1 Å, La₂O₆ at 2.2 Å", "Hf ends, before relaxing and in one cell of its face, in Hf, Hf at 2.5 Å"], "other_endings": [], "bonding": "shortest distance across 2.15 Å (Hf–O, the film's atom first); contacts within 1.17 times their covalent radii and 0.7 Å of both atoms' shortest: Hf–O 14.1 per nm² at 2.15–2.51 Å, Hf–La 2.0 per nm² at 2.73 Å, Hf–Al 4.0 per nm² at 2.83–2.88 Å", "structure": {"cell_A": [[-2.675, 4.633, 0.0], [-8.024, -4.633, 0.0], [0.0, 0.0, 46.08]], "symbols": "La O O O Al Al La O O O La O O O Al Al La O O O La O O O Al Al La O O O La O O O Al Al La O O O La O O O Al Al La O O O La O O O Al Al La O O O La O O O Al Al La O O O La O O O Al Al La O O O La O O O Al Al O O La O Hf Hf Hf Hf Hf Hf Hf Hf Hf Hf Hf Hf Hf Hf Hf Hf Hf Hf Hf Hf Hf Hf Hf Hf Hf Hf Hf Hf Hf Hf", "substrate_atoms": 90, "positions_from_the_learned_potential_A": [[-5.33, -2.93, 7.4], [-9.3, -0.27, 7.7], [-6.59, -0.94, 7.56], [-5.95, 2.6, 7.13], [-5.38, 3.04, 8.67], [-8.06, -1.29, 8.58], [-10.66, -0.0, 9.55], [-4.15, -2.18, 9.6], [-6.78, -2.53, 9.53], [-7.77, -0.01, 9.81], [-5.39, -0.01, 9.64], [-9.33, -2.22, 9.56], [-4.11, 2.17, 9.53], [-2.52, -0.04, 9.47], [-5.38, -3.07, 10.72], [-2.65, 1.53, 10.53], [-2.63, -1.51, 11.81], [-9.31, 0.68, 11.8], [-6.61, 1.01, 11.82], [-5.56, -1.49, 11.72], [-8.07, -1.58, 11.77], [-3.94, 0.64, 11.71], [-1.3, 0.87, 11.75], [-2.8, 3.09, 11.71], [-8.02, -4.63, 12.83], [-5.36, 0.02, 12.84], [-5.35, -3.09, 13.93], [-1.41, -0.64, 13.93], [-4.09, -0.9, 13.93], [-5.2, 1.54, 13.93], [-2.67, 1.54, 13.93], [-6.76, -0.64, 13.93], [-9.44, -0.9, 13.93], [-7.87, -3.09, 13.93], [-2.67, -1.54, 15.02], [-8.02, -1.54, 15.02], [-2.67, 4.63, 16.11], [-6.61, 2.19, 16.11], [-3.94, 2.45, 16.11], [-2.83, -0.0, 16.11], [-5.35, -0.0, 16.11], [-1.26, 2.19, 16.11], [-6.61, -2.19, 16.11], [-8.17, -0.0, 16.11], [-5.35, -3.09, 17.2], [-2.67, 1.54, 17.2], [-2.67, -1.54, 18.29], [-6.76, -3.73, 18.29], [-1.41, 0.64, 18.29], [-2.52, 3.09, 18.29], [-8.02, -1.54, 18.29], [-4.09, 0.9, 18.29], [-6.76, 0.64, 18.29], [-5.2, -1.54, 18.29], [-0.0, -0.0, 19.37], [-5.35, -0.0, 19.37], [-5.35, -3.09, 20.46], [-3.94, 3.73, 20.46], [-9.29, -0.64, 20.46], [-8.17, -3.09, 20.46], [-2.67, 1.54, 20.46], [-6.61, -0.9, 20.46], [-3.94, -0.64, 20.46], [-5.5, 1.54, 20.46], [-5.35, 3.07, 21.55], [-8.02, -1.54, 21.52], [-8.01, -4.6, 22.59], [-4.04, -2.26, 22.66], [-6.73, -2.37, 22.63], [-7.94, -0.01, 22.65], [-5.37, -0.02, 22.6], [-1.39, 2.39, 22.62], [-4.09, 2.18, 22.67], [-2.59, -0.04, 22.73], [-8.02, 1.54, 23.79], [-2.67, 1.55, 23.71], [-5.4, 3.02, 24.81], [-9.38, 0.73, 24.72], [-6.63, 0.77, 24.82], [-5.36, -1.52, 24.77], [-8.01, -1.49, 24.72], [-3.98, 0.73, 24.99], [-1.26, 0.93, 24.83], [-2.77, 3.13, 24.75], [-7.96, -4.58, 25.81], [-5.43, -0.11, 25.9], [-1.29, -0.67, 26.96], [-5.88, 1.77, 27.38], [-2.59, 1.69, 26.82], [-9.33, -0.72, 26.97], [-5.19, 0.14, 38.95], [-4.3, 1.69, 36.48], [-5.19, 0.15, 33.9], [-4.44, 1.64, 31.5], [-5.23, 0.22, 28.79], [-7.87, -1.4, 38.95], [-6.98, 0.14, 36.48], [-7.86, -1.4, 33.9], [-7.09, 0.22, 31.11], [-8.0, -1.43, 28.49], [-5.19, -2.95, 38.95], [-4.3, -1.4, 36.48], [-5.19, -2.94, 33.9], [-4.31, -1.38, 31.18], [-5.17, -2.72, 28.33], [-2.52, 1.69, 38.95], [-9.65, -1.4, 36.48], [-2.52, 1.69, 33.9], [-9.56, -1.28, 31.44], [-2.53, 1.64, 29.53], [-7.87, -4.49, 38.95], [-6.98, -2.95, 36.48], [-7.86, -4.49, 33.9], [-6.99, -2.83, 31.12], [-7.9, -4.44, 28.67], [-2.52, -1.4, 38.95], [-1.63, 0.14, 36.48], [-2.52, -1.4, 33.9], [-1.52, -0.01, 31.45], [-2.48, -1.28, 28.64]], "relaxed_positions_A": [[-5.33, -2.93, 7.4], [-9.3, -0.27, 7.7], [-6.59, -0.94, 7.56], [-5.95, 2.6, 7.13], [-5.38, 3.04, 8.67], [-8.06, -1.29, 8.58], [-10.66, -0.0, 9.55], [-4.15, -2.18, 9.6], [-6.78, -2.53, 9.53], [-7.77, -0.01, 9.81], [-5.39, -0.01, 9.64], [-9.33, -2.22, 9.56], [-4.11, 2.17, 9.53], [-2.52, -0.04, 9.47], [-5.38, -3.07, 10.72], [-2.65, 1.53, 10.53], [-2.63, -1.51, 11.81], [-9.31, 0.68, 11.8], [-6.61, 1.01, 11.82], [-5.56, -1.49, 11.72], [-8.07, -1.58, 11.77], [-3.94, 0.64, 11.71], [-1.3, 0.87, 11.75], [-2.8, 3.09, 11.71], [-8.02, -4.63, 12.83], [-5.36, 0.02, 12.84], [-5.35, -3.09, 13.93], [-1.41, -0.64, 13.93], [-4.09, -0.9, 13.93], [-5.2, 1.54, 13.93], [-2.67, 1.54, 13.93], [-6.76, -0.64, 13.93], [-9.44, -0.9, 13.93], [-7.87, -3.09, 13.93], [-2.67, -1.54, 15.02], [-8.02, -1.54, 15.02], [-2.67, 4.63, 16.11], [-6.61, 2.19, 16.11], [-3.94, 2.45, 16.11], [-2.83, 0.0, 16.11], [-5.35, 0.0, 16.11], [-1.26, 2.19, 16.11], [-6.61, -2.19, 16.11], [-8.17, 0.0, 16.11], [-5.35, -3.09, 17.2], [-2.67, 1.54, 17.2], [-2.67, -1.54, 18.29], [-6.76, -3.73, 18.29], [-1.41, 0.64, 18.29], [-2.52, 3.09, 18.29], [-8.02, -1.54, 18.29], [-4.09, 0.9, 18.29], [-6.76, 0.64, 18.29], [-5.2, -1.54, 18.29], [0.0, 0.0, 19.37], [-5.35, 0.0, 19.37], [-5.35, -3.09, 20.46], [-3.94, 3.73, 20.46], [-9.29, -0.64, 20.46], [-8.17, -3.09, 20.46], [-2.67, 1.54, 20.46], [-6.61, -0.9, 20.46], [-3.94, -0.64, 20.46], [-5.5, 1.54, 20.46], [-5.35, 3.08, 21.57], [-8.02, -1.54, 21.55], [-8.01, -4.61, 22.62], [-4.06, -2.23, 22.66], [-6.74, -2.4, 22.64], [-7.9, 0.01, 22.63], [-5.36, -0.02, 22.63], [-1.41, 2.42, 22.62], [-4.09, 2.17, 22.66], [-2.56, -0.03, 22.7], [-8.03, 1.54, 23.78], [-2.67, 1.55, 23.71], [-5.42, 3.03, 24.88], [-9.36, 0.67, 24.71], [-6.62, 0.8, 24.81], [-5.42, -1.51, 24.79], [-7.97, -1.5, 24.81], [-3.96, 0.7, 24.95], [-1.25, 0.94, 24.81], [-2.8, 3.12, 24.77], [-7.97, -4.62, 25.79], [-5.41, -0.04, 25.9], [-1.32, -0.63, 26.97], [-5.63, 1.66, 27.22], [-2.6, 1.65, 26.86], [-9.37, -0.72, 27.01], [-5.22, 0.11, 38.92], [-4.32, 1.65, 36.46], [-5.21, 0.11, 33.88], [-4.5, 1.59, 31.45], [-5.27, 0.16, 28.72], [-7.89, -1.44, 38.92], [-7.0, 0.11, 36.46], [-7.89, -1.43, 33.88], [-7.09, 0.18, 31.1], [-8.0, -1.39, 28.53], [-5.22, -2.98, 38.92], [-4.32, -1.44, 36.46], [-5.21, -2.98, 33.88], [-4.34, -1.43, 31.13], [-5.2, -2.77, 28.31], [-2.54, 1.65, 38.92], [-9.67, -1.44, 36.46], [-2.54, 1.66, 33.88], [-9.55, -1.31, 31.42], [-2.54, 1.6, 29.58], [-7.89, -4.53, 38.92], [-7.0, -2.98, 36.46], [-7.89, -4.52, 33.88], [-7.01, -2.88, 31.04], [-7.97, -4.45, 28.66], [-2.54, -1.44, 38.92], [-1.65, 0.11, 36.46], [-2.54, -1.43, 33.88], [-1.53, -0.07, 31.46], [-2.53, -1.33, 28.62]], "largest_force_eV_per_A": 0.066}, "notes_on_the_results": {"warnings": ["LaAlO₃'s bare levels, and so the dipole, are those of its partly filled plane, and may be far from a real surface's. So may the line-up, where the crystals hardly bond."]}, "run_times": ["structure search with the learned potential PET-MAD and D3 (120 atoms): 328 s on 16 vCPUs (AMD EPYC).", "r²SCAN+rVV10 potentials and edges of a bulk crystal in our DFT code (10 atoms): 9 s on 16 vCPUs (Intel Xeon).", "HSE06 band edges of a bulk crystal in our DFT code (10 atoms): 6 s on 16 vCPUs (AMD EPYC).", "r²SCAN+rVV10 relaxation of a slab in our DFT code, 3 runs (30 to 120 atoms): 134 to 807 s each on 16 vCPUs (Intel Xeon).", "r²SCAN+rVV10 single point of a slab in our DFT code, 3 runs (30 to 120 atoms): 62 to 390 s each on 16 vCPUs (Intel Xeon)."]}